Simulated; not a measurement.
{"series": "The (100) films of Al3Sc (L12) with both faces ending in Al, with F on the upper face", "what_changes": "the thickness", "about": "These values are gathered from the members' own records, and the series may have further members that aren't given here. A pair of members is compared in the methods that have both. The methods disagree on it if two put it in opposite orders, each by more than any stated margin, and it's otherwise too close to tell if one is within that margin. Signs are counted likewise. A percentage is null where the mean size is within the margin. Agreement between methods doesn't show that they're right.", "quantities": [{"quantity": "the ballistic conductance per area along [010], in 1/(fΩ m²)", "methods_and_checks": ["Plane-wave DFT in VASP, for perfect, free-standing cuts through the crystal, relaxed in r²SCAN, and scaled to each other method's lattice. The cover has one atom in each repeat of the bare film, or 6.0 per nm². It's perfectly ordered, so it changes the bands but scatters nothing. Its atoms lie 4.1 Å apart, in rows that are 4.1 Å apart and run at 0° to [010] and 45° to [011]. Sizes are nominal. The ballistic conductance counts the open channels at 300 K, and isn't a resistivity. It hasn't been checked against measurements."], "members": [{"member": "0.61 nm, of Al5ScF", "r²SCAN": 0.678, "PBEsol": 0.69, "RPBE": 0.68}, {"member": "1.02 nm, of Al8Sc2F", "r²SCAN": 0.414, "PBEsol": 0.408, "RPBE": 0.402}], "agreement": {"margin": 0.02, "all methods": {"on_each_member's_sign": {"agree": 2, "disagree": 0}, "on_each_pair's_order": {"agree": 1, "disagree": 0}}, "PBEsol against r²SCAN": {"on_each_member's_sign": {"agree": 2, "disagree": 0}, "on_each_pair's_order": {"agree": 1, "disagree": 0}, "mean_difference": 0.003, "mean_absolute_difference_as_percent_of_the_mean_size": 1.6, "mean_absolute_difference_in_changes_between_members_as_percent_of_their_mean_size": 6.8}, "RPBE against r²SCAN": {"on_each_member's_sign": {"agree": 2, "disagree": 0}, "on_each_pair's_order": {"agree": 1, "disagree": 0}, "mean_difference": -0.005, "mean_absolute_difference_as_percent_of_the_mean_size": 1.3, "mean_absolute_difference_in_changes_between_members_as_percent_of_their_mean_size": 5.3}}}, {"quantity": "the ballistic conductance per area along [011], in 1/(fΩ m²)", "methods_and_checks": ["Plane-wave DFT in VASP, for perfect, free-standing cuts through the crystal, relaxed in r²SCAN, and scaled to each other method's lattice. The cover has one atom in each repeat of the bare film, or 6.0 per nm². It's perfectly ordered, so it changes the bands but scatters nothing. Its atoms lie 4.1 Å apart, in rows that are 4.1 Å apart and run at 0° to [010] and 45° to [011]. Sizes are nominal. The ballistic conductance counts the open channels at 300 K, and isn't a resistivity. It hasn't been checked against measurements."], "members": [{"member": "0.61 nm, of Al5ScF", "r²SCAN": 0.635, "PBEsol": 0.652, "RPBE": 0.638}, {"member": "1.02 nm, of Al8Sc2F", "r²SCAN": 0.379, "PBEsol": 0.37, "RPBE": 0.363}], "agreement": {"margin": 0.02, "all methods": {"on_each_member's_sign": {"agree": 2, "disagree": 0}, "on_each_pair's_order": {"agree": 1, "disagree": 0}}, "PBEsol against r²SCAN": {"on_each_member's_sign": {"agree": 2, "disagree": 0}, "on_each_pair's_order": {"agree": 1, "disagree": 0}, "mean_difference": 0.004, "mean_absolute_difference_as_percent_of_the_mean_size": 2.6, "mean_absolute_difference_in_changes_between_members_as_percent_of_their_mean_size": 10.2}, "RPBE against r²SCAN": {"on_each_member's_sign": {"agree": 2, "disagree": 0}, "on_each_pair's_order": {"agree": 1, "disagree": 0}, "mean_difference": -0.0065, "mean_absolute_difference_as_percent_of_the_mean_size": 1.9, "mean_absolute_difference_in_changes_between_members_as_percent_of_their_mean_size": 7.4}}}, {"quantity": "the adsorption energy over half a molecule, in eV", "methods_and_checks": ["Plane-wave DFT in VASP, for perfect, free-standing cuts through the crystal, relaxed in r²SCAN, and scaled to each other method's lattice. The cover has one atom in each repeat of the bare film, or 6.0 per nm². It's perfectly ordered, so it changes the bands but scatters nothing. Its atoms lie 4.1 Å apart, in rows that are 4.1 Å apart and run at 0° to [010] and 45° to [011]. Sizes are nominal. The ballistic conductance counts the open channels at 300 K, and isn't a resistivity. It hasn't been checked against measurements."], "members": [{"member": "0.61 nm, of Al5ScF", "r²SCAN": -4.51, "PBEsol": -4.31, "RPBE": -4.07}, {"member": "1.02 nm, of Al8Sc2F", "r²SCAN": -4.41, "PBEsol": -4.21, "RPBE": -3.97}], "agreement": {"margin": 0.03, "all methods": {"on_each_member's_sign": {"agree": 2, "disagree": 0}, "on_each_pair's_order": {"agree": 1, "disagree": 0}}, "PBEsol against r²SCAN": {"on_each_member's_sign": {"agree": 2, "disagree": 0}, "on_each_pair's_order": {"agree": 1, "disagree": 0}, "mean_difference": 0.2, "mean_absolute_difference_as_percent_of_the_mean_size": 4.5, "mean_absolute_difference_in_changes_between_members_as_percent_of_their_mean_size": 0.0}, "RPBE against r²SCAN": {"on_each_member's_sign": {"agree": 2, "disagree": 0}, "on_each_pair's_order": {"agree": 1, "disagree": 0}, "mean_difference": 0.44, "mean_absolute_difference_as_percent_of_the_mean_size": 9.9, "mean_absolute_difference_in_changes_between_members_as_percent_of_their_mean_size": 0.0}}}]}